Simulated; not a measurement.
{"formula": "La8Sb3P3", "space_group": "C2", "property": "magnetic ground state among collinear orders", "method": {"name": "r²SCAN+rVV10", "program": "dft", "known_error": "On metals with no moment on V to Ni or in an f shell in our tests, it told rightly whether a magnet has a net moment or is an antiferromagnet in 4 of 7, gave moments to 7 of 18 that have no magnetic order, and made weak magnets' moments several times too large. Its competing phases and elements may have used any of our builds. Put on one zero, their energies agreed within 0.13 meV per atom in nine of ten, but about one magnetic run in fifty ended in another state."}, "notes": ["The values with spin–orbit coupling rest on a further run, with no atom moved and the spins started along c. All the others leave it out."], "caution": "Some of these results are doubtful; see the notes after them.", "structure": {"cell": {"a": 13.15, "b": 9.295, "c": 9.302, "beta": 133.96}, "sites": [["La", "4c", 0.0759, 0, 0.4011], ["La", "4c", 0.0814, 0.6163, 0.2769], ["La", "4c", 0.161, 0.3748, 0.7135], ["La", "4c", 0.1916, 0.228, 0.1386], ["Sb", "2a", 0, 0.9195, 0], ["Sb", "4c", 0.2437, 0.5548, 0.1098], ["P", "2b", 0, 0.6887, 0.5], ["P", "4c", 0.128, 0.3053, 0.3737]], "relaxed_in": "r²SCAN+rVV10", "starting_structure": "a guess, made by putting other elements into another crystal's structure, and relaxing or resizing it with learned potentials"}, "values": {"magnetic_order": "ferromagnetic", "kind_of_order_is_decided_in_this_method": false, "net_moment_μB_per_formula_unit": 0.6, "magnetisation_T": 0.017, "spin_polarisation_at_fermi_level_percent": -5, "with_spin_orbit": {"net_spin_moment_μB_per_formula_unit": 0.68}, "without_it_on_the_same_k_points": {"net_spin_moment_μB_per_formula_unit": 0.68}}, "ground_state": {"method": "r²SCAN+rVV10", "program": "dft", "energy_above_hull_meV_per_atom": 61}, "notes_on_the_results": {"notes": ["The polarisation is averaged over about 0.1 eV, and is negative since it favours the minority spin.", "The magnetic order is undecided, since a rougher run with opposed spins, which are slight within the atomic spheres, ended near or below parallel spins and wasn't followed up. The values are for the lowest of the other states. The moment lies between the atoms. DFT often gives a metal weak moments that the real one lacks, so this one's may not be real.", "No state is clearly lower than this one, of those found from eight collinear starts. One rougher run, whose opposed spins are slight within the atomic spheres, ended 0.4 meV per La below parallel spins, and isn't counted among the other states."]}}